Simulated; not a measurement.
{"formula": "FrLi2P", "space_group": "Pmmn", "property": "effective masses", "method": {"name": "r²SCAN+rVV10 without spin–orbit coupling or phonons, as the bare bands' conductivity masses, averaged over each edge's carriers at 300 K", "program": "The DFT code and BoltzTraP2 26.3.1", "known_error": "In our tests against HSE06 with spin–orbit coupling, r²SCAN's mean masses were 8% off for the electrons of 12 semiconductors and 13% off for the holes of nine, which were mostly too light."}, "notes": ["A carrier's mass is the harmonic mean over directions.", "The distance to the next band is the least at one k-point, among the states within 0.1 eV of the edge.", "Values are capped at 50 mₑ. A heavier mass is only rough, and the interpolation's noise can make it far too light.", "The remaining notes are on the crystal's structure and ground state.", "Nearly all the compounds of Fr from which the hull is built are copies of like elements' compounds, so a missing competing phase is likelier than usual."], "caution": "The crystal's structure or ground state is in some doubt; see the notes after the results.", "structure": {"origin_choice": 2, "cell": {"a": 4.362, "b": 6.903, "c": 6.741}, "sites": [["Fr", "2a", 0.25, 0.25, 0.0909], ["Li", "4e", 0.25, 0.0661, 0.574], ["P", "2b", 0.25, 0.75, 0.3838]], "relaxed_in": "r²SCAN+rVV10", "starting_structure": "a guess, made by putting other elements into another crystal's structure, with its cell estimated from like compounds, by learned potentials and a fit to DFT's volumes"}, "values": {"electron_mass_mₑ": 0.24, "electron_masses_by_direction_mₑ": {"along c": 0.2, "along b": 0.22, "along a": 0.31}, "electron_density_of_states_mass_mₑ": 0.23, "effective_density_of_conduction_states_at_300_K_per_cm3": 2.8e+18, "conduction_bottom_at": "Γ", "distance_to_the_next_conduction_band_eV": 0.66, "hole_mass_mₑ": 0.72, "hole_masses_by_direction_mₑ": {"along a": 0.33, "along b": 0.89, "along c": "over 50"}, "hole_density_of_states_mass_mₑ": 1.9, "effective_density_of_valence_states_at_300_K_per_cm3": 6.4e+19, "valence_top_at": "Γ", "distance_to_the_next_valence_band_eV": 0.08}, "ground_state": {"method": "r²SCAN+rVV10", "program": "dft", "energy_above_hull_meV_per_atom": 0, "magnetic_order": "none"}, "notes_on_the_results": {"notes": ["Holes, whose edge lies at Γ: 0.33 mₑ along a, 0.89 along b and 80 along c, with a harmonic mean of 0.72. Their density-of-states mass, with all bands and valleys, is 1.86 mₑ. At the edge's own wavevector, the next band lies 0.48 eV lower. Among the states within 0.1 eV of the edge, that vertical distance falls to about 0.08 eV.", "The remaining notes are on the crystal's structure and ground state.", "At its size, the gap in r²SCAN+rVV10 is typically 20 to 40% too narrow, by our tests, and can be under half the real one."]}, "run_times": {"this_property": ["r²SCAN+rVV10 single point with band energies (8 atoms, 120 k-points, bands at 54 k-points): 16 s on 4 vCPUs (Intel Xeon).", "r²SCAN+rVV10 single point with band energies, 5 runs (8 atoms, 120 k-points): from 7 s (bands at 205 k-points) to 25 s (bands at 260 k-points) on 16 vCPUs, summing to 87 s.", "BoltzTraP2, band interpolation and Boltzmann transport (8 atoms, 4 bands, 742 irreducible k-points): 21 s on 4 vCPUs (Intel Xeon).", "Together these used 26 vCPU-minutes."]}}